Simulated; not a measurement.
{"formula": "CrCmS3", "space_group": "Pnma", "property": "Bader charges", "method": {"name": "r²SCAN, with Bader's analysis of the density", "program": "our DFT code", "known_error": "In our tests on over 100 crystals, our DFT code's and VASP's mean charges of an element differed by 0.01 e in the median, and by about 0.3 e at most, in perchlorates, where our DFT code's match a calculation with all the electrons."}, "notes": ["Sites are numbered by element in the order of the structure's list, and are given only where an element's atoms differ by 0.05 e or more.", "A Bader charge is not an oxidation state: in a salt it's usually smaller, and in an alloy it also counts how the atoms share the space.", "Our own script averages the atoms' charges, and gives any maximum of the density on a bond between two like atoms of a non-metal or metalloid to those atoms.", "The values leave out spin–orbit coupling.", "The remaining notes are on the crystal's structure and ground state.", "Nearly all the compounds of Cm from which the hull is built are copies of like elements' compounds, so a missing competing phase is likelier than usual.", "r²SCAN can choose the wrong magnetic order, or give one to a crystal that really has none."], "caution": "The crystal's structure or ground state is in some doubt; see the notes after the results.", "structure": {"cell": {"a": 7.694, "b": 3.743, "c": 13.008}, "sites": [["Cr", "4c", 0.1555, 0.25, 0.0514], ["Cm", "4c", 0.408, 0.25, 0.8285], ["S", "4c", 0.0164, 0.25, 0.889], ["S", "4c", 0.1614, 0.25, 0.494], ["S", "4c", 0.3074, 0.25, 0.2106]], "relaxed_in": "r²SCAN", "starting_structure": "a guess, made by putting other elements into another crystal's structure, with its cell estimated from like compounds, by learned potentials and a fit to DFT's volumes"}, "values": {"mean_charges_e": {"Cr": 1.39, "Cm": 1.86, "S": -1.09}, "charges_of_unlike_sites_e": {"S1": -1.04, "S2": -1.08, "S3": -1.14}, "mean_basin_volumes_Å3": {"Cr": 9.6, "Cm": 18.4, "S": 21.9}}, "ground_state": {"method": "r²SCAN", "program": "our DFT code", "energy_above_hull_meV_per_atom": 0, "magnetic_order": "antiferromagnetic"}, "notes_on_the_results": {"notes": ["The remaining notes are on the crystal's structure and ground state.", "Without a U, the gap in r²SCAN of a compound with moments on an open d shell can be several times too narrow."]}, "run_times": {"this_property": ["Our DFT code, r²SCAN single point with Bader charges (20 atoms, 120 k-points, spin-polarised): 37 s on 16 vCPUs (AMD EPYC)."]}}